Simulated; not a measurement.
{"material": "P2₁/m ZrTe₃(001) on I4/m Ba₂CaWO₆(110)", "family": "metals on semiconductors and insulators", "design": {"substrate": "Ba2CaWO6", "film": "ZrTe3", "fit": 1}, "method": "One abrupt interface between two stoichiometric slabs in vacuum, at 0 K, with the film strained to the substrate. Each crystal was relaxed beforehand in r²SCAN+rVV10 in VASP. The learned potential PET-MAD ranked its faces and endings, and with D3 chose the arrangement, and but for a ferromagnet set the film's thinning and inner displacements and each slab's far face, which DFT holds as they are. r²SCAN+rVV10 in our DFT code (PAW, 480 eV, dipole correction) relaxed up to 6 Å on each side of the interface, and the same atoms of each slab alone, for up to three pairs of endings. The values are those of the pair with the highest work of separation less what its two cuts cost in the potential. Band edges are those of the unstrained bulk crystals in HSE06, plus any spin–orbit shift from r²SCAN in VASP, lined up by the atoms' potentials in each slab's middle, and followed to the interface along any field there.", "check_against_measurements": {"summary": "The barriers were compared with published measurements on 249 pairs, whatever face was measured and with a pair's two barriers related by its measured gap, and were 0.45 eV off for electrons and 0.53 for holes (root mean square), with the largest misses on wide gaps. Their differences between two substrates under one metal beat predicting none, though for electrons only narrowly without the gaps of over 5 eV, but those between two metals on one substrate didn't: they were 0.44 eV off against 0.38, though 70% of those measured at 0.2 eV or more had the right sign. The works were compared with those of 62 pairs, mostly from liquid drops on ceramics or glass and then raised by 28% (the median by which the solid metals' calculated surface energies exceed their liquids' measured surface tensions), and were 0.76 J/m² too high on average, most of all on nitrides, SiC and diamond, and their differences were worse than predicting none (1.04 against 0.54 J/m²). The dipole is unchecked. Where two metals' barriers were calculated to differ by 0.65 eV or more, the measured difference was typically a third of that, so a ranking of metals is the calculation's, and may not hold in real contacts. The 25 electron barriers that were calculated at 0.6 eV or less, with 1.5 eV or more for holes, were 0.5 eV too low on average. About a fifth of the library was added after this comparison: most of its magnets, ordered alloys and semimetals, every crystal of over 24 atoms, and those with Pr, Nd or a noble gas. Eleven electron barriers with those metals, seven of them Cr's, were then 0.77 eV off, or 0.43 without Cr on BN, which was 2.2 eV too low. Three more were stopped unfinished.", "properties": {"electron barrier": {"bar": "missed, with an error in a change of substrate of 0.63 eV, against a bar of 0.40 and 1.31 for predicting no change", "least_change_taken_as_resolved": "0.65 eV"}, "hole barrier": {"bar": "missed, with an error in a change of substrate of 0.80 eV, against a bar of 0.40 and 1.71 for predicting no change", "least_change_taken_as_resolved": "0.8 eV"}}, "failed": {"a barrier's change between two metals on one substrate": "an error of 0.44 eV, against a bar of 0.40 and 0.38 for predicting no change", "work of separation": "an error in a change of 1.04 J/m², against a bar of 0.45 and 0.54 for predicting no change"}}, "known_limit": "Against measurements of liquid metals on crystals with a gap, this method's works of separation did worse than predicting no change. They are those of ideal, clean faces, and can be many times the measured ones, above all on diamond, SiC and nitrides. Where a line on other endings gives only their values, their warnings weren't printed. Such an ending may have a field, charge in its bands, next to no gap or rearranged atoms, as about half of those in a test of junctions did. Our DFT code often warns that a k-mesh, which is shifted off Γ, lacks the crystal's symmetry. For 107 bulk crystals with that warning, the HSE06 gaps were within 0.1 eV of VASP's. Its effect on the slabs is untested.", "warnings": ["Nothing tests whether the two crystals would react, or whether this interface could be grown. Other faces, endings or oxygen contents can give very different values."], "substrate": {"formula": "Ba2CaWO6", "space_group": "I4/m", "lattice_lengths_A": [5.925, 5.925, 8.382], "face": "(110)", "cells_in_the_ending": 1, "outer_planes_before_relaxing": "Ba₂O, O at 0.3 Å, CaWO₄ at 2.3 Å", "hse06_gap_eV": 4.25, "spin_orbit_coupling_included": true, "bare_ionisation_energy_eV": 5.28, "bare_electron_affinity_eV": 1.03}, "film": {"formula": "ZrTe3", "space_group": "P2_1/m", "lattice_lengths_A": [5.916, 3.972, 10.22], "face": "(001)", "cells_in_the_ending": 1, "outer_planes_before_relaxing": "Te₂, Zr at 1.7 Å, Te at 2.9 Å", "bare_work_function_eV": 4.83}, "fit": "3 cells of ZrTe₃(001) on 2 of Ba₂CaWO₆(110), with [100] along [1-11], in 70.2 Å² and 148 atoms; the film is strained by +0.2% and −0.5% in the plane and +0.4% along its normal", "values": {"electron_barrier_eV": 2.08, "hole_barrier_eV": 2.16, "work_of_separation_J_per_m2": 0.43, "shortest_distance_across_A": 2.23, "interface_dipole_eV": 1.72}, "standard_errors": {}, "definitions": {"electron_barrier_eV": "The substrate's conduction edge less the Fermi level.", "hole_barrier_eV": "The Fermi level less the substrate's valence edge.", "work_of_separation_J_per_m2": "The energy to part the interface into two relaxed slabs, with the film still strained.", "shortest_distance_across_A": "The shortest distance between an atom of the substrate and one of the film.", "interface_dipole_eV": "How far joining raises the film's levels against the substrate's, from where a common vacuum level puts them."}, "search": ["the learned potential PET-MAD, with D3's dispersion, relaxed 64 placings of 2 pairs of endings, and has a work of separation of 0.55 J/m² for this one", "Ba₂CaWO₆ ends, before relaxing and in one cell of its face, in Ba₂O, O at 0.3 Å, CaWO₄ at 2.3 Å", "ZrTe₃ ends, before relaxing and in one cell of its face, in Te₂, Zr at 1.7 Å, Te at 2.9 Å"], "other_endings": ["in the same DFT with Ba₂CaWO₆ ending in CaWO₄, Ba₂O at 2.1 Å, O at 2.3 Å, which ranks 0.04 J/m² behind: electron barrier 2.63 eV, hole barrier 1.62 eV, dipole +0.10 eV and work of separation 0.38 J/m²"], "bonding": "shortest distance across 2.23 Å (Te–O, the film's atom first); contacts within 1.17 times their covalent radii and 0.7 Å of both atoms' shortest: Te–O 1.4 per nm² at 2.23 Å, Te–Ba 11.4 per nm² at 3.57–4.12 Å", "structure": {"cell_A": [[5.926, 0.0, 0.0], [-0.004, 11.852, 0.0], [0.0, 0.0, 53.76]], "symbols": "O Ca W O O O O Ba Ba O O Ca W O O O O Ba Ba O O Ca W O O O O Ba Ba O O Ca W O O O O Ba Ba O O Ca W O O O O Ba Ba O O Ca W O O O O Ba Ba O O Ca W O O O O Ba Ba O O Ca W O O O O Ba Ba O O Ca W O O O O Ba Ba O O Ca W O O O O Ba Ba O Te Te Zr Te Te Zr Te Te Te Te Zr Te Te Zr Te Te Te Te Zr Te Te Zr Te Te Te Te Zr Te Te Zr Te Te Te Te Zr Te Te Zr Te Te Te Te Zr Te Te Zr Te Te", "substrate_atoms": 100, "positions_from_the_learned_potential_A": [[4.61, 4.61, 7.56], [2.97, 2.97, 7.43], [5.92, 5.92, 7.82], [1.33, 4.61, 7.62], [4.61, 1.33, 7.61], [1.33, 1.33, 7.65], [5.89, 5.89, 9.62], [2.96, 5.93, 9.59], [0.01, 2.96, 9.59], [3.0, 3.0, 9.78], [1.6, 1.61, 11.68], [-0.0, 5.93, 11.82], [2.96, 2.96, 11.72], [4.32, 1.6, 11.74], [1.61, 4.32, 11.74], [4.32, 4.32, 11.8], [2.92, 2.92, 13.66], [-0.0, 2.96, 13.84], [2.96, 5.93, 13.84], [0.04, 0.04, 14.01], [4.57, 4.57, 15.88], [2.96, 2.96, 15.93], [-0.0, 5.93, 15.93], [1.36, 4.57, 15.93], [4.57, 1.36, 15.93], [1.36, 1.36, 15.99], [5.89, 5.89, 17.85], [2.96, 5.93, 18.03], [-0.0, 2.96, 18.03], [3.0, 3.0, 18.2], [1.6, 1.6, 20.07], [-0.0, 5.93, 20.12], [2.96, 2.96, 20.12], [4.32, 1.6, 20.12], [1.6, 4.32, 20.12], [4.32, 4.32, 20.17], [2.91, 2.92, 22.06], [0.01, 2.97, 22.19], [2.95, 5.91, 22.19], [0.12, 0.18, 22.39], [4.61, 4.51, 24.23], [2.98, 2.96, 24.36], [5.92, 5.94, 24.33], [1.4, 4.59, 24.42], [4.58, 1.39, 24.36], [1.36, 1.38, 24.51], [5.76, 5.9, 26.21], [2.98, 6.11, 26.28], [0.03, 3.03, 26.2], [3.09, 3.18, 26.88], [4.61, 10.54, 7.56], [2.97, 8.89, 7.43], [5.92, 11.85, 7.82], [1.33, 10.53, 7.62], [4.61, 7.26, 7.61], [1.33, 7.25, 7.65], [5.88, 11.81, 9.62], [2.96, 0.01, 9.59], [0.0, 8.89, 9.59], [3.0, 8.93, 9.78], [1.6, 7.54, 11.68], [0.0, 0.0, 11.82], [2.96, 8.89, 11.72], [4.32, 7.53, 11.74], [1.61, 10.25, 11.74], [4.32, 10.25, 11.8], [2.92, 8.85, 13.66], [-0.0, 8.89, 13.84], [2.96, 11.85, 13.84], [0.04, 5.96, 14.01], [4.56, 10.49, 15.88], [2.96, 8.89, 15.93], [-0.0, 11.85, 15.93], [1.35, 10.49, 15.93], [4.56, 7.28, 15.93], [1.36, 7.28, 15.99], [5.88, 11.81, 17.85], [2.96, 11.85, 18.03], [-0.0, 8.89, 18.03], [3.0, 8.93, 18.2], [1.6, 7.53, 20.07], [-0.0, 11.85, 20.12], [2.96, 8.89, 20.12], [4.32, 7.53, 20.12], [1.6, 10.25, 20.12], [4.32, 10.25, 20.17], [2.9, 8.83, 22.02], [-0.0, 8.89, 22.2], [2.95, 0.02, 22.19], [0.13, 5.91, 22.39], [4.57, 10.53, 24.06], [2.95, 8.9, 24.29], [5.92, 0.0, 24.33], [1.37, 10.52, 24.26], [4.52, 7.23, 24.19], [1.32, 7.32, 24.4], [5.78, 11.69, 26.2], [2.98, 11.6, 26.29], [5.78, 8.91, 26.43], [3.3, 9.01, 26.46], [2.29, 4.99, 46.33], [5.42, 4.98, 46.3], [0.91, 6.96, 44.62], [3.86, 6.95, 43.48], [0.91, 4.99, 42.41], [3.87, 4.97, 41.28], [5.28, 6.94, 39.6], [2.5, 6.97, 39.53], [0.91, 4.99, 36.2], [4.04, 4.98, 36.14], [5.46, 6.96, 34.46], [2.51, 6.93, 33.3], [5.45, 4.96, 32.24], [2.51, 4.99, 31.05], [4.06, 7.0, 29.52], [1.12, 6.98, 29.42], [2.29, 8.94, 46.33], [5.42, 8.93, 46.3], [0.9, 10.91, 44.62], [3.86, 10.9, 43.48], [0.91, 8.94, 42.41], [3.87, 8.92, 41.28], [5.28, 10.89, 39.6], [2.5, 10.92, 39.53], [0.91, 8.94, 36.2], [4.04, 8.93, 36.14], [5.46, 10.91, 34.46], [2.5, 10.94, 33.31], [5.5, 8.93, 32.29], [2.55, 8.93, 31.14], [4.06, 10.88, 29.55], [1.12, 10.88, 29.43], [2.29, 1.04, 46.33], [5.42, 1.03, 46.3], [0.91, 3.01, 44.62], [3.87, 3.0, 43.48], [0.92, 1.04, 42.41], [3.87, 1.02, 41.28], [5.29, 2.99, 39.6], [2.5, 3.02, 39.53], [0.91, 1.04, 36.2], [4.04, 1.03, 36.14], [5.46, 3.01, 34.46], [2.5, 3.01, 33.26], [5.45, 1.05, 32.25], [2.5, 1.02, 31.07], [3.6, 3.04, 28.88], [0.84, 3.0, 29.68]], "relaxed_positions_A": [[4.61, 4.61, 7.56], [2.97, 2.97, 7.43], [5.92, 5.92, 7.82], [1.33, 4.61, 7.62], [4.61, 1.33, 7.61], [1.33, 1.33, 7.65], [5.89, 5.89, 9.62], [2.96, 5.93, 9.59], [0.01, 2.96, 9.59], [3.0, 3.0, 9.78], [1.6, 1.61, 11.68], [-0.0, 5.93, 11.82], [2.96, 2.96, 11.72], [4.32, 1.6, 11.74], [1.61, 4.32, 11.74], [4.32, 4.32, 11.8], [2.92, 2.92, 13.66], [-0.0, 2.96, 13.84], [2.96, 5.93, 13.84], [0.04, 0.04, 14.01], [4.57, 4.57, 15.88], [2.96, 2.96, 15.93], [-0.0, 5.93, 15.93], [1.36, 4.57, 15.93], [4.57, 1.36, 15.93], [1.36, 1.36, 15.99], [5.89, 5.89, 17.85], [2.96, 5.93, 18.03], [-0.0, 2.96, 18.03], [3.0, 3.0, 18.2], [1.6, 1.6, 20.07], [-0.0, 5.93, 20.12], [2.96, 2.96, 20.12], [4.32, 1.6, 20.12], [1.6, 4.32, 20.12], [4.32, 4.32, 20.17], [2.91, 2.92, 22.05], [0.0, 2.96, 22.19], [2.96, 5.91, 22.18], [0.1, 0.15, 22.38], [4.61, 4.51, 24.22], [2.98, 2.96, 24.39], [5.92, 5.94, 24.32], [1.4, 4.6, 24.38], [4.57, 1.38, 24.33], [1.36, 1.38, 24.46], [5.78, 5.88, 26.21], [2.99, 6.04, 26.26], [0.04, 3.01, 26.2], [3.02, 3.17, 26.8], [4.61, 10.54, 7.56], [2.97, 8.89, 7.43], [5.92, 11.85, 7.82], [1.33, 10.53, 7.62], [4.61, 7.26, 7.61], [1.33, 7.25, 7.65], [5.88, 11.81, 9.62], [2.96, 0.01, 9.59], [0.0, 8.89, 9.59], [3.0, 8.93, 9.78], [1.6, 7.54, 11.68], [0.0, 0.0, 11.82], [2.96, 8.89, 11.72], [4.32, 7.53, 11.74], [1.61, 10.25, 11.74], [4.32, 10.25, 11.8], [2.92, 8.85, 13.66], [-0.0, 8.89, 13.84], [2.96, 11.85, 13.84], [0.04, 5.96, 14.01], [4.56, 10.49, 15.88], [2.96, 8.89, 15.93], [-0.0, 11.85, 15.93], [1.35, 10.49, 15.93], [4.56, 7.28, 15.93], [1.36, 7.28, 15.99], [5.88, 11.81, 17.85], [2.96, 11.85, 18.03], [-0.0, 8.89, 18.03], [3.0, 8.93, 18.2], [1.6, 7.53, 20.07], [-0.0, 11.85, 20.12], [2.96, 8.89, 20.12], [4.32, 7.53, 20.12], [1.6, 10.25, 20.12], [4.32, 10.25, 20.17], [2.9, 8.84, 22.02], [0.0, 8.88, 22.19], [2.96, 0.02, 22.19], [0.11, 5.93, 22.39], [4.57, 10.51, 24.09], [2.95, 8.89, 24.3], [5.93, 0.0, 24.31], [1.37, 10.51, 24.27], [4.52, 7.23, 24.2], [1.31, 7.32, 24.4], [5.79, 11.73, 26.2], [2.99, 11.65, 26.25], [5.79, 8.91, 26.36], [3.3, 9.03, 26.48], [2.31, 5.0, 46.36], [5.44, 4.99, 46.33], [0.93, 6.97, 44.65], [3.88, 6.96, 43.51], [0.93, 5.0, 42.44], [3.89, 4.98, 41.31], [5.3, 6.95, 39.64], [2.52, 6.98, 39.56], [0.93, 5.0, 36.23], [4.06, 4.99, 36.17], [5.48, 6.97, 34.49], [2.51, 6.92, 33.34], [5.47, 4.98, 32.27], [2.53, 4.95, 31.1], [4.02, 7.02, 29.56], [1.16, 6.99, 29.42], [2.31, 8.95, 46.36], [5.44, 8.94, 46.33], [0.92, 10.92, 44.65], [3.88, 10.91, 43.51], [0.93, 8.95, 42.44], [3.89, 8.93, 41.31], [5.3, 10.9, 39.64], [2.52, 10.93, 39.56], [0.93, 8.95, 36.23], [4.06, 8.94, 36.17], [5.48, 10.92, 34.49], [2.51, 10.96, 33.35], [5.51, 8.94, 32.32], [2.55, 8.94, 31.22], [4.02, 10.9, 29.59], [1.16, 10.89, 29.43], [2.31, 1.05, 46.36], [5.44, 1.04, 46.33], [0.93, 3.02, 44.65], [3.89, 3.01, 43.51], [0.93, 1.05, 42.44], [3.89, 1.03, 41.31], [5.31, 3.0, 39.64], [2.52, 3.03, 39.56], [0.93, 1.05, 36.23], [4.06, 1.04, 36.17], [5.48, 3.02, 34.49], [2.52, 3.02, 33.34], [5.47, 1.06, 32.28], [2.53, 1.08, 31.12], [3.63, 3.04, 28.94], [0.89, 3.01, 29.66]], "largest_force_eV_per_A": 0.077}, "run_times": ["structure search with the learned potential PET-MAD and D3 (148 atoms): 517 s on 16 vCPUs (AMD EPYC).", "r²SCAN+rVV10 potentials and edges of a bulk crystal in our DFT code (10 atoms): 16 s on 16 vCPUs (Intel Xeon).", "HSE06 band edges of a bulk crystal in our DFT code (10 atoms): 11 s on 16 vCPUs (AMD EPYC).", "r²SCAN+rVV10 relaxation of a slab in our DFT code, 5 runs (48 to 148 atoms): 107 to 1,561 s each on 16 vCPUs (AMD EPYC, Intel Xeon).", "r²SCAN+rVV10 single point of a slab in our DFT code, 2 runs (148 atoms): 357 to 464 s each on 60 vCPUs (AMD EPYC).", "r²SCAN+rVV10 single point of a slab in our DFT code, 3 runs (48 to 100 atoms): 68 to 333 s each on 16 vCPUs (AMD EPYC, Intel Xeon)."]}